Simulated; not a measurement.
{"material": "Pa-3 RuSe₂(100) on P6₃/mmc YCuO₂(11-22)", "family": "junctions of semiconductors and insulators", "design": {"substrate": "YCuO2", "film": "RuSe2", "fit": 1}, "method": "One abrupt interface between two stoichiometric slabs in vacuum, at 0 K, with the film strained to the substrate. Indices are on the axes of each space group's standard setting. Each crystal was relaxed beforehand in r²SCAN+rVV10 in VASP. The learned potential PET-MAD ranked its faces and endings, and with D3 chose the arrangement, and but for magnetic metals and some other magnets set the film's thinning and inner displacements and each slab's far face, which DFT holds as they are. r²SCAN+rVV10 in our DFT code (PAW, 480 eV, dipole correction) relaxed up to 6 Å on each side of the interface, and the same atoms of each slab alone, for up to three pairs of endings. The values are those of the pair with the highest work of separation less the cost of its two cuts, which is the potential's less what the bare slabs gain in DFT. Band edges are those of the unstrained bulk crystals in HSE06, plus any spin–orbit shift from r²SCAN in VASP, lined up by the atoms' potentials in each slab's middle, and followed to the interface along any field there.", "check_against_measurements": {"summary": "The valence offsets were compared with published measurements on 103 pairs, whatever face was measured, and the conduction offsets on 40, many of them derived from measured gaps. They were 0.91 and 0.93 eV off (root mean square). Half of the valence offsets were within 0.38 eV, but 19 missed by over 1 eV, and the worst by 3.9 eV. Sorted afterwards, those with a face that is said to be made neutral by a partly filled plane, or with a warning of a field, did no better than predicting no change, and those with a gap of over 6 eV were about 1.2 eV off. The work and the dipole are unchecked. About a fifth of the library was added after this comparison: most of its magnets, ordered alloys and semimetals, every crystal of over 24 atoms, and those with Pr, Nd or a noble gas.", "properties": {"valence offset": {"bar": "missed, with a mean error in a change of 0.92 eV, against a bar of 0.35 and 1.76 for predicting no change", "least_change_taken_as_resolved": "0.95 eV"}, "conduction offset": {"bar": "missed, with a mean error in a change of 0.70 eV, against a bar of 0.35 and 1.42 for predicting no change", "least_change_taken_as_resolved": "0.95 eV"}}}, "warnings": ["Nothing tests how far the two crystals would react in time, or whether this interface could be grown. Other faces, endings or oxygen contents can give very different values."], "caution": "Some of these results are doubtful; see the notes after them.", "substrate": {"formula": "YCuO2", "space_group": "P6_3/mmc", "lattice_lengths_A": [3.519, 3.519, 11.347], "face": "(11-22)", "cells_in_the_ending": 1, "outer_planes_before_relaxing": "O, Cu at 0.5 Å, O at 1.1 Å, Y₂ at 1.4 Å (the cut goes through a plane of O₂, and leaves it partly filled, with O)", "on_the_relaxed_bare_face": "each element's outermost atom lies at a depth of 0.0 Å for O, 0.6 Å for Cu and 1.2 Å for Y", "hse06_gap_eV": 3.93, "r2scan_rvv10_gap_without_spin_orbit_coupling_eV": 2.94, "spin_orbit_coupling_included": true, "bare_ionisation_energy_eV": 5.88, "bare_electron_affinity_eV": 1.95}, "film": {"formula": "RuSe2", "space_group": "Pa-3", "lattice_lengths_A": [5.957, 5.957, 5.957], "face": "(100)", "cells_in_the_ending": 1, "outer_planes_before_relaxing": "Se₂, Ru₂ at 0.7 Å, Se₂ at 1.4 Å, Se₂ at 3.0 Å", "on_the_relaxed_bare_face": "each element's outermost atom lies at a depth of 0.0 Å for Se and 0.8 Å for Ru", "note": "The lattice lengths are the unstrained crystal's, and the bare levels the strained film's.", "hse06_gap_eV": 1.23, "r2scan_rvv10_gap_without_spin_orbit_coupling_eV": 0.47, "spin_orbit_coupling_included": true, "bare_ionisation_energy_eV": 5.92, "bare_electron_affinity_eV": 4.7}, "fit": "2 cells of RuSe₂(100) on 1 of YCuO₂(11-22), with [010] along [1-100], in 72.4 Å² and 184 atoms; the film is strained by +2.3% and −0.3% in the plane and −0.4% along its normal", "values": {"valence_offset_eV": 0.39, "conduction_offset_eV": -2.31, "work_of_separation_J_per_m2": 1.03, "shortest_distance_across_A": 2.07, "interface_dipole_eV": 0.44, "alignment": "straddling (type I), with the lower conduction edge in RuSe₂ and the higher valence edge in RuSe₂"}, "standard_errors": {}, "definitions": {"valence_offset_eV": "The film's valence edge less the substrate's.", "conduction_offset_eV": "The film's conduction edge less the substrate's.", "work_of_separation_J_per_m2": "The energy to part the interface into two relaxed slabs, with the film still strained.", "shortest_distance_across_A": "The shortest distance between an atom of the substrate and one of the film.", "interface_dipole_eV": "How far joining raises the film's levels against the substrate's, from where a common vacuum level puts them."}, "search": ["the learned potential PET-MAD, with D3's dispersion, relaxed 32 placings, and has a work of separation of 1.06 J/m² for this one", "YCuO₂ ends, before relaxing and in one cell of its face, in O, Cu at 0.5 Å, O at 1.1 Å, Y₂ at 1.4 Å (the cut goes through a plane of O₂, and leaves it partly filled, with O)", "RuSe₂ ends, before relaxing and in one cell of its face, in Se₂, Ru₂ at 0.7 Å, Se₂ at 1.4 Å, Se₂ at 3.0 Å"], "other_endings": [], "bonding": "shortest distance across 2.07 Å (Ru–O, the film's atom first); contacts within 1.17 times their covalent radii and 0.7 Å of both atoms' shortest: Ru–O 2.8 per nm² at 2.07–2.41 Å, Se–Cu 1.4 per nm² at 2.87 Å, Se–Y 5.5 per nm² at 2.89–3.55 Å", "structure": {"cell_A": [[6.095, 0.0, 0.0], [0.0, 11.88, 0.0], [0.0, 0.0, 56.0]], "symbols": "O Cu O Y Y O O Cu Cu O O Y Y O O Cu Cu O O Y Y O O Cu Cu O O Y Y O O Cu Cu O O Y Y O O Cu Cu O O Y Y O O Cu Cu O O Y Y O O Cu Cu O O Y Y O O Cu Cu O O Y Y O O Cu Cu O O Y Y O O Cu Cu O O Y Y O Cu O Se Se Ru Ru Se Se Se Se Ru Ru Se Se Se Se Ru Ru Se Se Se Se Ru Ru Se Se Se Se Ru Ru Se Se Se Se Ru Ru Se Se Se Se Ru Ru Se Se Se Se Ru Ru Se Se Se Se Ru Ru Se Se Se Se Ru Ru Se Se Se Se Ru Ru Se Se Se Se Ru Ru Se Se Se Se Ru Ru Se Se Se Se Ru Ru Se Se Se Se Ru Ru Se Se Se Se Ru Ru Se Se", "substrate_atoms": 88, "positions_from_the_learned_potential_A": [[0.98, 6.69, 6.9], [1.13, 8.36, 7.48], [1.17, 10.13, 7.87], [5.94, 5.59, 8.13], [3.04, 11.12, 8.21], [3.96, 6.24, 8.48], [4.91, 0.3, 8.51], [3.88, 7.96, 8.92], [4.95, 2.0, 9.06], [5.04, 3.78, 9.41], [4.03, 9.69, 9.44], [3.1, 4.87, 9.87], [6.09, 10.68, 9.64], [1.0, 5.67, 10.03], [2.05, 11.66, 10.06], [1.04, 7.43, 10.54], [2.1, 1.5, 10.61], [2.07, 3.24, 11.1], [1.02, 9.15, 11.12], [0.02, 4.12, 11.4], [3.04, 10.12, 11.46], [4.11, 5.16, 11.77], [5.08, 11.09, 11.73], [4.09, 6.89, 12.3], [5.07, 0.94, 12.26], [5.08, 2.67, 12.8], [4.06, 8.61, 12.8], [3.05, 3.65, 13.11], [6.09, 9.59, 13.11], [1.02, 4.63, 13.41], [2.03, 10.57, 13.41], [1.02, 6.36, 13.95], [2.03, 0.42, 13.95], [2.03, 2.15, 14.48], [1.02, 8.09, 14.48], [6.09, 3.13, 14.79], [3.05, 9.07, 14.79], [4.06, 4.11, 15.09], [5.08, 10.05, 15.09], [4.06, 5.84, 15.63], [5.08, 11.78, 15.63], [5.08, 1.63, 16.16], [4.06, 7.57, 16.16], [3.05, 2.61, 16.47], [6.09, 8.55, 16.47], [1.02, 3.58, 16.77], [2.03, 9.52, 16.77], [1.02, 5.32, 17.31], [2.03, 11.26, 17.31], [2.03, 1.11, 17.84], [1.02, 7.05, 17.84], [6.09, 2.08, 18.15], [3.05, 8.02, 18.15], [4.06, 3.06, 18.45], [5.08, 9.0, 18.45], [4.06, 4.79, 18.99], [5.08, 10.73, 18.99], [5.08, 0.59, 19.53], [4.06, 6.53, 19.53], [3.05, 1.56, 19.83], [6.09, 7.5, 19.83], [1.02, 2.53, 20.16], [2.03, 8.47, 20.12], [0.98, 4.27, 20.69], [2.04, 10.19, 20.64], [2.06, 0.03, 21.16], [0.96, 6.0, 21.23], [0.03, 1.02, 21.52], [3.02, 6.97, 21.5], [4.11, 1.97, 21.79], [5.05, 7.96, 21.84], [4.11, 3.72, 22.23], [5.08, 9.66, 22.45], [5.15, 11.41, 23.02], [4.06, 5.42, 22.79], [3.07, 0.42, 23.05], [6.03, 6.43, 23.33], [1.11, 1.36, 23.49], [2.04, 7.29, 23.51], [1.02, 3.11, 23.93], [2.19, 9.04, 23.95], [2.25, 10.81, 24.27], [0.96, 4.82, 24.36], [0.35, 11.53, 24.84], [2.94, 5.64, 24.67], [4.74, 6.68, 25.33], [5.34, 8.37, 25.51], [0.32, 9.75, 25.93], [4.97, 1.16, 49.1], [0.38, 10.07, 49.1], [1.07, 0.37, 48.3], [4.28, 9.28, 48.3], [3.46, 11.58, 47.81], [1.9, 2.67, 47.81], [4.95, 2.71, 46.16], [0.41, 11.62, 46.16], [1.16, 9.37, 45.47], [4.2, 0.46, 45.47], [3.45, 10.09, 44.76], [1.91, 1.18, 44.76], [4.94, 1.16, 43.21], [0.42, 10.07, 43.21], [1.16, 0.45, 42.5], [4.21, 9.36, 42.5], [3.47, 11.63, 41.8], [1.89, 2.72, 41.8], [4.94, 2.72, 40.25], [0.42, 11.63, 40.24], [1.15, 9.36, 39.54], [4.2, 0.45, 39.54], [3.46, 10.07, 38.83], [1.89, 1.16, 38.83], [4.94, 1.16, 37.28], [0.42, 10.07, 37.28], [1.16, 0.45, 36.57], [4.21, 9.36, 36.57], [3.47, 11.63, 35.86], [1.89, 2.72, 35.86], [4.94, 2.72, 34.31], [0.42, 11.63, 34.31], [1.15, 9.36, 33.6], [4.2, 0.45, 33.6], [3.46, 10.07, 32.89], [1.89, 1.16, 32.89], [4.95, 1.18, 31.34], [0.42, 10.07, 31.35], [1.16, 0.46, 30.62], [4.2, 9.36, 30.65], [3.45, 11.6, 29.96], [1.9, 2.72, 29.93], [4.98, 2.64, 28.31], [0.37, 11.58, 28.37], [1.14, 9.33, 27.76], [4.15, 0.37, 27.78], [3.46, 10.06, 26.98], [1.92, 1.16, 26.96], [4.97, 7.1, 49.1], [0.38, 4.13, 49.1], [1.07, 6.31, 48.3], [4.28, 3.34, 48.3], [3.46, 5.64, 47.81], [1.9, 8.61, 47.81], [4.95, 8.65, 46.16], [0.41, 5.68, 46.16], [1.16, 3.43, 45.47], [4.2, 6.4, 45.47], [3.45, 4.15, 44.76], [1.91, 7.12, 44.76], [4.94, 7.1, 43.21], [0.42, 4.13, 43.21], [1.16, 6.39, 42.5], [4.21, 3.42, 42.5], [3.47, 5.69, 41.8], [1.89, 8.66, 41.8], [4.94, 8.66, 40.25], [0.42, 5.69, 40.24], [1.15, 3.42, 39.54], [4.2, 6.39, 39.54], [3.46, 4.13, 38.83], [1.89, 7.1, 38.83], [4.94, 7.1, 37.28], [0.42, 4.13, 37.28], [1.16, 6.39, 36.57], [4.21, 3.42, 36.57], [3.47, 5.69, 35.86], [1.89, 8.66, 35.86], [4.94, 8.66, 34.31], [0.42, 5.69, 34.31], [1.15, 3.42, 33.6], [4.2, 6.39, 33.6], [3.46, 4.13, 32.89], [1.89, 7.1, 32.89], [4.96, 7.1, 31.34], [0.41, 4.14, 31.34], [1.16, 6.39, 30.63], [4.21, 3.42, 30.61], [3.48, 5.7, 29.89], [1.89, 8.66, 29.94], [4.89, 8.63, 28.38], [0.43, 5.65, 28.3], [1.22, 3.35, 27.76], [4.17, 6.34, 27.67], [3.44, 4.08, 27.03], [1.9, 7.11, 27.01]], "relaxed_positions_A": [[0.98, 6.69, 6.9], [1.13, 8.36, 7.48], [1.17, 10.13, 7.87], [5.94, 5.59, 8.13], [3.04, 11.12, 8.21], [3.96, 6.24, 8.48], [4.91, 0.3, 8.51], [3.88, 7.96, 8.92], [4.95, 2.0, 9.06], [5.04, 3.78, 9.41], [4.03, 9.69, 9.44], [3.1, 4.87, 9.87], [6.09, 10.68, 9.64], [1.0, 5.67, 10.03], [2.05, 11.66, 10.06], [1.04, 7.43, 10.54], [2.1, 1.5, 10.61], [2.07, 3.24, 11.1], [1.02, 9.15, 11.12], [0.02, 4.12, 11.4], [3.04, 10.12, 11.46], [4.11, 5.16, 11.77], [5.08, 11.09, 11.73], [4.09, 6.89, 12.3], [5.07, 0.94, 12.26], [5.08, 2.67, 12.8], [4.06, 8.61, 12.8], [3.05, 3.65, 13.11], [6.09, 9.59, 13.11], [1.02, 4.63, 13.41], [2.03, 10.57, 13.41], [1.02, 6.36, 13.95], [2.03, 0.42, 13.95], [2.03, 2.15, 14.48], [1.02, 8.09, 14.48], [6.09, 3.13, 14.79], [3.05, 9.07, 14.79], [4.06, 4.11, 15.09], [5.08, 10.05, 15.09], [4.06, 5.84, 15.63], [5.08, 11.78, 15.63], [5.08, 1.63, 16.16], [4.06, 7.57, 16.16], [3.05, 2.61, 16.47], [6.09, 8.55, 16.47], [1.02, 3.58, 16.77], [2.03, 9.52, 16.77], [1.02, 5.32, 17.31], [2.03, 11.26, 17.31], [2.03, 1.11, 17.84], [1.02, 7.05, 17.84], [6.09, 2.08, 18.15], [3.05, 8.02, 18.15], [4.06, 3.06, 18.45], [5.08, 9.0, 18.45], [4.06, 4.79, 18.99], [5.08, 10.73, 18.99], [5.08, 0.59, 19.53], [4.06, 6.53, 19.53], [3.05, 1.56, 19.83], [6.09, 7.5, 19.83], [1.02, 2.53, 20.16], [2.02, 8.48, 20.11], [0.98, 4.27, 20.7], [2.06, 10.19, 20.65], [2.07, 0.04, 21.17], [0.96, 6.0, 21.23], [0.03, 1.0, 21.52], [3.02, 6.98, 21.49], [4.12, 1.98, 21.78], [5.05, 7.97, 21.83], [4.12, 3.72, 22.24], [5.05, 9.67, 22.46], [5.13, 11.42, 23.03], [4.07, 5.43, 22.78], [3.07, 0.46, 23.07], [6.03, 6.44, 23.33], [1.09, 1.39, 23.49], [2.04, 7.3, 23.49], [1.0, 3.12, 23.93], [2.15, 9.06, 23.87], [2.2, 10.81, 24.22], [0.96, 4.83, 24.37], [0.34, 11.53, 24.85], [2.94, 5.67, 24.66], [4.75, 6.66, 25.34], [5.42, 8.3, 25.58], [0.27, 9.77, 25.94], [4.98, 1.16, 49.1], [0.39, 10.07, 49.1], [1.08, 0.37, 48.3], [4.29, 9.28, 48.3], [3.47, 11.58, 47.8], [1.9, 2.67, 47.81], [4.95, 2.71, 46.16], [0.42, 11.62, 46.15], [1.17, 9.37, 45.47], [4.21, 0.46, 45.47], [3.46, 10.09, 44.76], [1.92, 1.18, 44.76], [4.95, 1.16, 43.21], [0.42, 10.07, 43.21], [1.16, 0.46, 42.5], [4.21, 9.37, 42.5], [3.48, 11.63, 41.79], [1.9, 2.72, 41.8], [4.94, 2.72, 40.24], [0.43, 11.63, 40.24], [1.16, 9.36, 39.53], [4.21, 0.45, 39.53], [3.47, 10.07, 38.82], [1.9, 1.16, 38.82], [4.95, 1.16, 37.27], [0.42, 10.07, 37.27], [1.16, 0.46, 36.57], [4.21, 9.37, 36.57], [3.48, 11.63, 35.86], [1.9, 2.72, 35.86], [4.94, 2.72, 34.31], [0.43, 11.63, 34.31], [1.16, 9.36, 33.6], [4.21, 0.45, 33.6], [3.47, 10.07, 32.89], [1.9, 1.16, 32.89], [4.95, 1.16, 31.35], [0.43, 10.06, 31.35], [1.15, 0.46, 30.62], [4.2, 9.35, 30.66], [3.47, 11.6, 29.95], [1.9, 2.71, 29.92], [4.99, 2.65, 28.34], [0.37, 11.57, 28.4], [1.16, 9.33, 27.75], [4.14, 0.38, 27.79], [3.42, 10.09, 27.0], [1.95, 1.18, 26.99], [4.98, 7.1, 49.1], [0.39, 4.13, 49.1], [1.08, 6.31, 48.3], [4.29, 3.34, 48.3], [3.47, 5.64, 47.8], [1.9, 8.61, 47.81], [4.95, 8.65, 46.16], [0.42, 5.68, 46.15], [1.17, 3.43, 45.47], [4.21, 6.41, 45.47], [3.46, 4.15, 44.76], [1.92, 7.12, 44.76], [4.95, 7.1, 43.21], [0.42, 4.13, 43.21], [1.16, 6.4, 42.5], [4.21, 3.43, 42.5], [3.48, 5.69, 41.79], [1.9, 8.66, 41.8], [4.94, 8.66, 40.24], [0.43, 5.69, 40.24], [1.16, 3.42, 39.53], [4.21, 6.39, 39.53], [3.47, 4.13, 38.82], [1.9, 7.1, 38.82], [4.95, 7.1, 37.27], [0.42, 4.13, 37.27], [1.16, 6.4, 36.57], [4.21, 3.43, 36.57], [3.48, 5.69, 35.86], [1.9, 8.66, 35.86], [4.94, 8.66, 34.31], [0.43, 5.69, 34.31], [1.16, 3.42, 33.6], [4.21, 6.39, 33.6], [3.47, 4.13, 32.89], [1.9, 7.1, 32.89], [4.95, 7.09, 31.34], [0.42, 4.14, 31.34], [1.16, 6.39, 30.63], [4.22, 3.42, 30.61], [3.48, 5.7, 29.89], [1.91, 8.66, 29.94], [4.91, 8.63, 28.38], [0.43, 5.66, 28.31], [1.21, 3.36, 27.75], [4.18, 6.34, 27.66], [3.46, 4.09, 27.02], [1.92, 7.13, 27.0]], "largest_force_eV_per_A": 0.046}, "notes_on_the_results": {"warnings": ["YCuO₂'s bare levels, and so the dipole, are those of its partly filled plane, and may be far from a real surface's. So may the line-up, where the crystals hardly bond.", "The joined cell has rearranged, moving an atom of O in YCuO₂ by 1.5 Å, and another search could end elsewhere."]}, "run_times": ["structure search with the learned potential PET-MAD and D3 (184 atoms): 298 s on 16 vCPUs (Intel Xeon).", "r²SCAN+rVV10 potentials and edges of a bulk crystal in our DFT code, 2 runs (8 to 12 atoms): 6 s each on 16 vCPUs (AMD EPYC).", "HSE06 band edges of a bulk crystal in our DFT code, 2 runs (8 to 12 atoms): 12 to 13 s each on 16 vCPUs (AMD EPYC).", "r²SCAN+rVV10 relaxation of a slab in our DFT code, 3 runs (88 to 184 atoms): 242 to 1,485 s each on 16 vCPUs (Intel Xeon).", "r²SCAN+rVV10 single point of a slab in our DFT code, 3 runs (88 to 184 atoms): 71 to 545 s each on 16 vCPUs (Intel Xeon)."]}